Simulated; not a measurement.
{"title": "Electromigration through the bulk of Al3Zr: activation energies and diffusion coefficients", "crystal": {"formula": "Al3Zr", "structure": "D023", "space group": "I4/mmm (139)", "r²SCAN conventional cell's edges in Å, and its angles": [4.002, 4.002, 17.224, 90.0, 90.0, 90.0]}, "method": "Plane-wave PAW DFT in our DFT code, in a periodic cell of 128 sites, at the perfect crystal's lattice at 0 K, with no spin–orbit coupling or zero-point energy. The learned potential PET-MAD proposed the starting structures, and gives none of the values. Structures and vibrations are r²SCAN's, without spin, with 0.25 eV of Gaussian smearing and k-points about 0.22 Å⁻¹ apart. Energies are single points on an interpolated mesh that is three times as fine, extrapolated from 0.15 eV of smearing to none, each with a search for lower electronic and magnetic states at 0.36 Å⁻¹. PBEsol and RPBE take those structures, scaled to their own volumes of the crystal. The smooth cutoff's middle is 360 eV in r²SCAN and 360 eV in the others. Each energy is corrected to zero pressure, by r²SCAN's stress and bulk modulus. Saddles are from climbing-image elastic bands, and each carrier counts only the lowest routes that were found. The Al antisite with a vacancy needed a wider cell, of 200 sites, which has its own k-points, and its softest vibrations raised to 1.0 THz. The Zr antisite with a vacancy needed a wider cell, of 200 sites, which has its own k-points, and its softest vibrations raised to 1.0 THz.", "lab_check": "This method missed its lab check. The main method differed from the measured values of 12 energies of vacancies' formation and migration by 12% on average; 5 elements' activation energies of self-diffusion by 3% on average; 5 elements' diffusion coefficients at high temperatures by a factor of 6.9 on average (all too low); 7 tracers' activation energies in compounds by 27% on average (5 too high); and 4 tracers' diffusion coefficients in compounds by a factor of 110 on average (all too low). Those are in Al, Co, Cu, Mo, MoSi2, Ni2Si, Ni3Al, NiAl, TiAl and W, and we found no firm value for Ru, Rh or Ir. Only the compounds' tracers were outside our limits. Compounds were taken as exactly stoichiometric, though a slight excess of one element can move their energies by more than these misses.", "our_tests": "In r²SCAN, in five or six crystals of high symmetry, cells of over twice the size moved 24 single defects' formation energies by 2% on average (0.13 eV at most), and 10 vacancies' barriers by 2% (0.08 eV). One of those cells' 9 searches for an interstitial missed its lowest form, by 0.2 eV. Denser k-points moved such energies by under 1% on average, and prefactors by up to threefold. A second search, on another potential, repeated 20 of 20 defects' barriers, and VASP's single points differed on 13 by under 1% on average (0.04 eV at most). A search can still miss a lower form or route. ", "about": "A current moves atoms by biasing their diffusion, and this gives that diffusion through the bulk, from the listed carriers alone. Their walks' count of parallel paths can be threefold off. A narrow line's surfaces and boundaries are usually faster. An activation energy is the slope of an Arrhenius plot at 300 °C, and includes the carrier's formation. An element's D is its drift speed under a unit force on its atoms, times kT. It counts only net transport. Cycles that swap like atoms add nothing to it, so a tracer can diffuse many times faster, with a lower activation energy. The faster element's drift first changes the composition, while a void needs whole formula units to leave, whose D is that with the composition kept. The divacancy has one vacancy of each element, and an antisite's vacancy is on the sites that the antisite has joined. Defects are dilute and in equilibrium, which a real film may be far from at 400 °C or less. All methods take their entropies from r²SCAN's classical harmonic vibrations, with any under 1.0 THz raised to that, and with an even thermal expansion to first order. Electrons' and spins' entropies are left out. A compound's formation energies are effective ones: the slope of the Arrhenius plot of a defect's number at 300 °C, at a fixed composition, which is about zero for the defect that holds an excess. An excess of either element is held in solution, though a real crystal may shed it as another phase. The temperatures stand for a working chip, an accelerated test and the hottest step in making its wiring, at zero pressure. The current's force isn't calculated here.", "carriers that rest as other defects, in r²SCAN": {"Zr interstitial": "Zr on Al's site and Al interstitial"}, "by composition": {"stoichiometric": {"in the basal plane": {"each carrier's activation energy at its limiting saddle, eV": {"Al vacancy": {"r²SCAN": 2.58, "PBEsol": 2.56, "RPBE": 2.32}, "Zr vacancy": {"r²SCAN": 5.26, "PBEsol": 5.03, "RPBE": 4.72}, "Al antisite with a vacancy": {"r²SCAN": 7.11, "PBEsol": 6.7, "RPBE": 6.29}, "Zr antisite with a vacancy": {"r²SCAN": 4.41, "PBEsol": 4.29, "RPBE": 3.87}, "divacancy": {"r²SCAN": 5.3, "PBEsol": 5.23, "RPBE": 4.76}, "Al interstitial": {"r²SCAN": 2.9, "PBEsol": 3.07, "RPBE": 2.91}, "Zr interstitial": {"r²SCAN": 5.61, "PBEsol": 5.43, "RPBE": 5.04}}, "Al": {"set mainly, in r²SCAN at 300 °C, by the": "Al vacancy", "activation energy, eV": {"r²SCAN": 2.6, "PBEsol": 2.58, "RPBE": 2.35, "spread": "0.25 eV, or 10% of their mean size"}, "r²SCAN prefactor, cm²/s": 0.01, "r²SCAN activation volume, in atoms' volumes": 0.89, "log10 of D, in cm²/s": {"100 °C": {"r²SCAN": -37.0, "PBEsol": -36.7, "RPBE": -33.4, "spread": 3.6}, "300 °C": {"r²SCAN": -24.8, "PBEsol": -24.6, "RPBE": -22.4, "spread": 2.4}, "400 °C": {"r²SCAN": -21.4, "PBEsol": -21.2, "RPBE": -19.3, "spread": 2.1}}}, "Zr": {"set mainly, in r²SCAN at 300 °C, by the": "Zr antisite with a vacancy", "activation energy, eV": {"r²SCAN": 4.41, "PBEsol": 4.31, "RPBE": 3.88, "spread": "0.53 eV, or 13% of their mean size"}, "r²SCAN prefactor, cm²/s": 0.1, "r²SCAN activation volume, in atoms' volumes": 1.58, "log10 of D, in cm²/s": {"100 °C": {"r²SCAN": -60.4, "PBEsol": -59.0, "RPBE": -53.3, "spread": 7.1}, "300 °C": {"r²SCAN": -39.6, "PBEsol": -38.8, "RPBE": -35.0, "spread": 4.6}, "400 °C": {"r²SCAN": -33.8, "PBEsol": -33.1, "RPBE": -30.0, "spread": 3.8}}}, "whole formula units": {"set mainly, in r²SCAN at 300 °C, by the": "Zr antisite with a vacancy", "activation energy, eV": {"r²SCAN": 4.41, "PBEsol": 4.31, "RPBE": 3.88, "spread": "0.53 eV, or 13% of their mean size"}, "r²SCAN prefactor, cm²/s": 0.6, "r²SCAN activation volume, in atoms' volumes": 1.58, "log10 of D, in cm²/s": {"100 °C": {"r²SCAN": -59.8, "PBEsol": -58.4, "RPBE": -52.7, "spread": 7.1}, "300 °C": {"r²SCAN": -39.0, "PBEsol": -38.2, "RPBE": -34.4, "spread": 4.6}, "400 °C": {"r²SCAN": -33.2, "PBEsol": -32.5, "RPBE": -29.4, "spread": 3.8}}}}, "along c": {"each carrier's activation energy at its limiting saddle, eV": {"Al vacancy": {"r²SCAN": 2.76, "PBEsol": 2.76, "RPBE": 2.47}, "Zr vacancy": "no route found", "Al antisite with a vacancy": {"r²SCAN": 8.45, "PBEsol": 7.93, "RPBE": 7.55}, "Zr antisite with a vacancy": {"r²SCAN": 5.5, "PBEsol": 5.32, "RPBE": 4.86}, "divacancy": {"r²SCAN": 6.02, "PBEsol": 5.88, "RPBE": 5.41}, "Al interstitial": {"r²SCAN": 3.68, "PBEsol": 3.72, "RPBE": 3.46}, "Zr interstitial": {"r²SCAN": 8.21, "PBEsol": 7.87, "RPBE": 7.53}}, "Al": {"set mainly, in r²SCAN at 300 °C, by the": "Al vacancy", "activation energy, eV": {"r²SCAN": 2.75, "PBEsol": 2.75, "RPBE": 2.46, "spread": "0.29 eV, or 11% of their mean size"}, "r²SCAN prefactor, cm²/s": 0.04, "r²SCAN activation volume, in atoms' volumes": 1.03, "log10 of D, in cm²/s": {"100 °C": {"r²SCAN": -38.5, "PBEsol": -38.5, "RPBE": -34.6, "spread": 3.9}, "300 °C": {"r²SCAN": -25.5, "PBEsol": -25.5, "RPBE": -23.0, "spread": 2.5}, "400 °C": {"r²SCAN": -21.9, "PBEsol": -21.9, "RPBE": -19.8, "spread": 2.1}}}, "Zr": {"set mainly, in r²SCAN at 300 °C, by the": "Zr antisite with a vacancy", "activation energy, eV": {"r²SCAN": 5.55, "PBEsol": 5.38, "RPBE": 4.91, "spread": "0.65 eV, or 12% of their mean size"}, "r²SCAN prefactor, cm²/s": 10.0, "r²SCAN activation volume, in atoms' volumes": 1.77, "log10 of D, in cm²/s": {"100 °C": {"r²SCAN": -73.9, "PBEsol": -71.5, "RPBE": -65.1, "spread": 8.8}, "300 °C": {"r²SCAN": -47.8, "PBEsol": -46.2, "RPBE": -42.0, "spread": 5.8}, "400 °C": {"r²SCAN": -40.5, "PBEsol": -39.2, "RPBE": -35.6, "spread": 4.9}}}, "whole formula units": {"set mainly, in r²SCAN at 300 °C, by the": "Zr antisite with a vacancy", "activation energy, eV": {"r²SCAN": 5.55, "PBEsol": 5.38, "RPBE": 4.91, "spread": "0.65 eV, or 12% of their mean size"}, "r²SCAN prefactor, cm²/s": 50.0, "r²SCAN activation volume, in atoms' volumes": 1.77, "log10 of D, in cm²/s": {"100 °C": {"r²SCAN": -73.3, "PBEsol": -70.9, "RPBE": -64.5, "spread": 8.8}, "300 °C": {"r²SCAN": -47.2, "PBEsol": -45.6, "RPBE": -41.4, "spread": 5.8}, "400 °C": {"r²SCAN": -39.9, "PBEsol": -38.6, "RPBE": -35.0, "spread": 4.9}}}}}, "0.2 at.% more Al": {"in the basal plane": {"each carrier's activation energy at its limiting saddle, eV": {"Al vacancy": {"r²SCAN": 3.1, "PBEsol": 3.03, "RPBE": 2.79}, "Zr vacancy": {"r²SCAN": 3.68, "PBEsol": 3.62, "RPBE": 3.33}, "Al antisite with a vacancy": {"r²SCAN": 3.41, "PBEsol": 3.4, "RPBE": 3.05}, "Zr antisite with a vacancy": {"r²SCAN": 7.04, "PBEsol": 6.65, "RPBE": 6.18}, "divacancy": {"r²SCAN": 4.24, "PBEsol": 4.28, "RPBE": 3.83}, "Al interstitial": {"r²SCAN": 2.37, "PBEsol": 2.6, "RPBE": 2.45}, "Zr interstitial": {"r²SCAN": 7.19, "PBEsol": 6.84, "RPBE": 6.43}}, "Al": {"set mainly, in r²SCAN at 300 °C, by the": "Al interstitial", "activation energy, eV": {"r²SCAN": 2.37, "PBEsol": 2.6, "RPBE": 2.46, "spread": "0.23 eV, or 9% of their mean size"}, "r²SCAN prefactor, cm²/s": 0.007, "r²SCAN activation volume, in atoms' volumes": -0.05, "log10 of D, in cm²/s": {"100 °C": {"r²SCAN": -34.2, "PBEsol": -37.3, "RPBE": -35.3, "spread": 3.1}, "300 °C": {"r²SCAN": -23.0, "PBEsol": -25.0, "RPBE": -23.7, "spread": 2.0}, "400 °C": {"r²SCAN": -19.9, "PBEsol": -21.6, "RPBE": -20.5, "spread": 1.7}}}, "Zr": {"set mainly, in r²SCAN at 300 °C, by the": "Zr vacancy", "activation energy, eV": {"r²SCAN": 3.6, "PBEsol": 3.57, "RPBE": 3.27, "spread": "0.33 eV, or 9% of their mean size"}, "r²SCAN prefactor, cm²/s": 0.002, "r²SCAN activation volume, in atoms' volumes": 0.73, "log10 of D, in cm²/s": {"100 °C": {"r²SCAN": -50.9, "PBEsol": -50.2, "RPBE": -46.4, "spread": 4.5}, "300 °C": {"r²SCAN": -34.3, "PBEsol": -33.7, "RPBE": -31.3, "spread": 3.0}, "400 °C": {"r²SCAN": -29.6, "PBEsol": -29.0, "RPBE": -27.0, "spread": 2.6}}}, "whole formula units": {"set mainly, in r²SCAN at 300 °C, by the": "Zr vacancy", "activation energy, eV": {"r²SCAN": 3.6, "PBEsol": 3.57, "RPBE": 3.27, "spread": "0.33 eV, or 9% of their mean size"}, "r²SCAN prefactor, cm²/s": 0.008, "r²SCAN activation volume, in atoms' volumes": 0.73, "log10 of D, in cm²/s": {"100 °C": {"r²SCAN": -50.3, "PBEsol": -49.6, "RPBE": -45.8, "spread": 4.5}, "300 °C": {"r²SCAN": -33.7, "PBEsol": -33.1, "RPBE": -30.7, "spread": 3.0}, "400 °C": {"r²SCAN": -29.0, "PBEsol": -28.4, "RPBE": -26.4, "spread": 2.6}}}}, "along c": {"each carrier's activation energy at its limiting saddle, eV": {"Al vacancy": {"r²SCAN": 3.28, "PBEsol": 3.23, "RPBE": 2.93}, "Zr vacancy": "no route found", "Al antisite with a vacancy": {"r²SCAN": 4.76, "PBEsol": 4.63, "RPBE": 4.31}, "Zr antisite with a vacancy": {"r²SCAN": 8.13, "PBEsol": 7.68, "RPBE": 7.17}, "divacancy": {"r²SCAN": 4.97, "PBEsol": 4.94, "RPBE": 4.49}, "Al interstitial": {"r²SCAN": 3.15, "PBEsol": 3.25, "RPBE": 2.99}, "Zr interstitial": {"r²SCAN": 9.79, "PBEsol": 9.29, "RPBE": 8.92}}, "Al": {"set mainly, in r²SCAN at 300 °C, by the": "Al interstitial", "activation energy, eV": {"r²SCAN": 3.16, "PBEsol": 3.23, "RPBE": 2.93, "spread": "0.29 eV, or 9% of their mean size"}, "r²SCAN prefactor, cm²/s": 0.5, "r²SCAN activation volume, in atoms' volumes": 0.55, "log10 of D, in cm²/s": {"100 °C": {"r²SCAN": -43.0, "PBEsol": -43.7, "RPBE": -39.7, "spread": 4.0}, "300 °C": {"r²SCAN": -28.1, "PBEsol": -28.5, "RPBE": -25.9, "spread": 2.6}, "400 °C": {"r²SCAN": -24.0, "PBEsol": -24.2, "RPBE": -22.1, "spread": 2.1}}}, "Zr": {"set mainly, in r²SCAN at 300 °C, by the": "divacancy", "shares in that control, as d ln D / d ln(the carrier's rate)": {"Al antisite with a vacancy": 0.34, "divacancy": 0.66}, "activation energy, eV": {"r²SCAN": 4.9, "PBEsol": 4.66, "RPBE": 4.44, "spread": "0.45 eV, or 10% of their mean size"}, "r²SCAN prefactor, cm²/s": 0.2, "r²SCAN activation volume, in atoms' volumes": 1.38, "log10 of D, in cm²/s": {"100 °C": {"r²SCAN": -66.6, "RPBE": -60.4}, "300 °C": {"r²SCAN": -43.8, "RPBE": -39.6}, "400 °C": {"r²SCAN": -37.4, "RPBE": -33.8}}}, "whole formula units": {"set mainly, in r²SCAN at 300 °C, by the": "divacancy", "shares in that control, as d ln D / d ln(the carrier's rate)": {"Al antisite with a vacancy": 0.34, "divacancy": 0.66}, "activation energy, eV": {"r²SCAN": 4.9, "PBEsol": 4.66, "RPBE": 4.44, "spread": "0.45 eV, or 10% of their mean size"}, "r²SCAN prefactor, cm²/s": 0.7, "r²SCAN activation volume, in atoms' volumes": 1.38, "log10 of D, in cm²/s": {"100 °C": {"r²SCAN": -66.0, "RPBE": -59.8}, "300 °C": {"r²SCAN": -43.2, "RPBE": -39.0}, "400 °C": {"r²SCAN": -36.8, "RPBE": -33.2}}}}}, "0.2 at.% more Zr": {"in the basal plane": {"each carrier's activation energy at its limiting saddle, eV": {"Al vacancy": {"r²SCAN": 2.17, "PBEsol": 2.17, "RPBE": 1.96}, "Zr vacancy": {"r²SCAN": 6.49, "PBEsol": 6.22, "RPBE": 5.79}, "Al antisite with a vacancy": {"r²SCAN": 9.98, "PBEsol": 9.48, "RPBE": 8.8}, "Zr antisite with a vacancy": {"r²SCAN": 2.35, "PBEsol": 2.31, "RPBE": 2.08}, "divacancy": {"r²SCAN": 6.12, "PBEsol": 6.02, "RPBE": 5.47}, "Al interstitial": {"r²SCAN": 3.31, "PBEsol": 3.47, "RPBE": 3.27}, "Zr interstitial": {"r²SCAN": 4.37, "PBEsol": 4.24, "RPBE": 3.96}}, "Al": {"set mainly, in r²SCAN at 300 °C, by the": "Al vacancy", "activation energy, eV": {"r²SCAN": 2.18, "PBEsol": 2.19, "RPBE": 1.99, "spread": "0.20 eV, or 9% of their mean size"}, "r²SCAN prefactor, cm²/s": 0.002, "r²SCAN activation volume, in atoms' volumes": 0.75, "log10 of D, in cm²/s": {"100 °C": {"r²SCAN": -32.1, "PBEsol": -32.1, "RPBE": -29.3, "spread": 2.8}, "300 °C": {"r²SCAN": -21.9, "PBEsol": -21.9, "RPBE": -20.0, "spread": 1.9}, "400 °C": {"r²SCAN": -19.0, "PBEsol": -19.0, "RPBE": -17.4, "spread": 1.6}}}, "Zr": {"set mainly, in r²SCAN at 300 °C, by the": "Zr antisite with a vacancy", "activation energy, eV": {"r²SCAN": 2.35, "PBEsol": 2.32, "RPBE": 2.09, "spread": "0.26 eV, or 12% of their mean size"}, "r²SCAN prefactor, cm²/s": 3e-05, "r²SCAN activation volume, in atoms' volumes": 0.84, "log10 of D, in cm²/s": {"100 °C": {"r²SCAN": -36.4, "PBEsol": -36.0, "RPBE": -32.8, "spread": 3.6}, "300 °C": {"r²SCAN": -25.3, "PBEsol": -25.1, "RPBE": -23.0, "spread": 2.3}, "400 °C": {"r²SCAN": -22.2, "PBEsol": -22.0, "RPBE": -20.2, "spread": 2.0}}}, "whole formula units": {"set mainly, in r²SCAN at 300 °C, by the": "Zr antisite with a vacancy", "activation energy, eV": {"r²SCAN": 2.35, "PBEsol": 2.32, "RPBE": 2.09, "spread": "0.26 eV, or 12% of their mean size"}, "r²SCAN prefactor, cm²/s": 0.0001, "r²SCAN activation volume, in atoms' volumes": 0.84, "log10 of D, in cm²/s": {"100 °C": {"r²SCAN": -35.8, "PBEsol": -35.4, "RPBE": -32.2, "spread": 3.6}, "300 °C": {"r²SCAN": -24.7, "PBEsol": -24.5, "RPBE": -22.4, "spread": 2.3}, "400 °C": {"r²SCAN": -21.6, "PBEsol": -21.4, "RPBE": -19.6, "spread": 2.0}}}}, "along c": {"each carrier's activation energy at its limiting saddle, eV": {"Al vacancy": {"r²SCAN": 2.34, "PBEsol": 2.36, "RPBE": 2.11}, "Zr vacancy": "no route found", "Al antisite with a vacancy": {"r²SCAN": 11.33, "PBEsol": 10.7, "RPBE": 10.06}, "Zr antisite with a vacancy": {"r²SCAN": 3.44, "PBEsol": 3.34, "RPBE": 3.06}, "divacancy": {"r²SCAN": 6.85, "PBEsol": 6.67, "RPBE": 6.13}, "Al interstitial": {"r²SCAN": 4.09, "PBEsol": 4.11, "RPBE": 3.81}, "Zr interstitial": {"r²SCAN": 6.98, "PBEsol": 6.69, "RPBE": 6.45}}, "Al": {"set mainly, in r²SCAN at 300 °C, by the": "Al vacancy", "activation energy, eV": {"r²SCAN": 2.34, "PBEsol": 2.35, "RPBE": 2.1, "spread": "0.25 eV, or 11% of their mean size"}, "r²SCAN prefactor, cm²/s": 0.008, "r²SCAN activation volume, in atoms' volumes": 0.89, "log10 of D, in cm²/s": {"100 °C": {"r²SCAN": -33.7, "PBEsol": -33.8, "RPBE": -30.5, "spread": 3.3}, "300 °C": {"r²SCAN": -22.7, "PBEsol": -22.7, "RPBE": -20.6, "spread": 2.1}, "400 °C": {"r²SCAN": -19.6, "PBEsol": -19.7, "RPBE": -17.8, "spread": 1.9}}}, "Zr": {"set mainly, in r²SCAN at 300 °C, by the": "Zr antisite with a vacancy", "activation energy, eV": {"r²SCAN": 3.5, "PBEsol": 3.4, "RPBE": 3.11, "spread": "0.38 eV, or 12% of their mean size"}, "r²SCAN prefactor, cm²/s": 0.002, "r²SCAN activation volume, in atoms' volumes": 1.04, "log10 of D, in cm²/s": {"100 °C": {"r²SCAN": -49.8, "PBEsol": -48.5, "RPBE": -44.6, "spread": 5.2}, "300 °C": {"r²SCAN": -33.4, "PBEsol": -32.5, "RPBE": -29.9, "spread": 3.5}, "400 °C": {"r²SCAN": -28.8, "PBEsol": -28.1, "RPBE": -25.9, "spread": 2.9}}}, "whole formula units": {"set mainly, in r²SCAN at 300 °C, by the": "Zr antisite with a vacancy", "activation energy, eV": {"r²SCAN": 3.5, "PBEsol": 3.4, "RPBE": 3.11, "spread": "0.38 eV, or 12% of their mean size"}, "r²SCAN prefactor, cm²/s": 0.009, "r²SCAN activation volume, in atoms' volumes": 1.04, "log10 of D, in cm²/s": {"100 °C": {"r²SCAN": -49.2, "PBEsol": -47.9, "RPBE": -44.0, "spread": 5.2}, "300 °C": {"r²SCAN": -32.8, "PBEsol": -31.9, "RPBE": -29.3, "spread": 3.5}, "400 °C": {"r²SCAN": -28.2, "PBEsol": -27.5, "RPBE": -25.3, "spread": 2.9}}}}}}, "for reference, copper, calculated alike": {"set mainly, in r²SCAN at 300 °C, by the": "Cu vacancy", "activation energy, eV": {"r²SCAN": 1.96, "PBEsol": 2.07, "RPBE": 1.68, "spread": "0.39 eV, or 20% of their mean size"}, "r²SCAN prefactor, cm²/s": 0.05, "r²SCAN activation volume, in atoms' volumes": 0.83, "log10 of D, in cm²/s": {"100 °C": {"r²SCAN": -27.8, "PBEsol": -29.3, "RPBE": -24.1, "spread": 5.2}, "300 °C": {"r²SCAN": -18.6, "PBEsol": -19.5, "RPBE": -16.1, "spread": 3.4}, "400 °C": {"r²SCAN": -16.0, "PBEsol": -16.8, "RPBE": -13.9, "spread": 2.9}}}, "doubts": ["Some of these results are doubtful; see the notes after them."], "notes_on_the_results": {"doubts": ["For the Al antisite with a vacancy: The potential's search left paths untried or unsettled that might be lower along c. One of its main hops, in some method, has a prefactor that is about a hundredfold or more from our hops' median. We haven't tested whether the harmonic approximation holds there, so what it carries may be far off.", "For the Zr antisite with a vacancy: From r²SCAN with 128 sites to r²SCAN with the 200 that are used, its barrier along c goes from 2.22 to 2.41 eV. That may come from the cell, or from a form or route that one search missed.", "For the divacancy: The potential's search left paths untried or unsettled that might be lower.", "For the Zr interstitial: The potential's search left paths untried or unsettled that might be lower along c."]}}